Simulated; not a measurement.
{"series": "Adsorption of the fluoromethanes on amorphous SiO₂ with 4.1 Si–CH₃ per nm²", "what_changes": "the number of F", "about": "These values are gathered from the members' own records, and the series may have further members that aren't given here. A pair of members is compared in the methods that have both. The methods disagree on it if two put it in opposite orders, each by more than any stated margin, and it's otherwise too close to tell if one is within that margin. Signs are counted likewise. A percentage is null where the mean size is within the margin. Agreement between methods doesn't show that they're right.", "quantities": [{"quantity": "adsorption energy, in eV", "methods_and_checks": ["Plane-wave PAW DFT, with one adsorbate in a periodic slab's cell. A learned potential proposed the poses, r²SCAN+rVV10 relaxed the best, and the other functionals took its lowest structure, which they relaxed again on metals and left as it was elsewhere, so another form may be lower in them. Each value is for the lowest structure found in which the adsorbate stays whole, counted from the clean slab and the free adsorbate, and is negative for binding. A member that reacted in every start, or in effect in its lowest structure, is missing. Reactions weren't searched for and no barrier was calculated, so a member with no remark on a lower product may be only metastable too. Members can also differ in their cell, as each one's coverage shows, and unlike surfaces in their slab's thickness and in how fully they're ended."], "members": [{"member": "CH4", "note": "0.7 per nm²; no bond to the surface, reaching below the outermost atoms; its class is unchecked against measurements", "r²SCAN+rVV10": -0.2, "rev-vdW-DF2": -0.21, "RPBE-D3": -0.24, "HSE06-D3": -0.25, "ωB97M-V": -0.22}, {"member": "CHF3", "note": "0.7 per nm²; no bond to the surface, reaching below the outermost atoms; its class is unchecked against measurements", "r²SCAN+rVV10": -0.41, "rev-vdW-DF2": -0.37, "RPBE-D3": -0.35, "HSE06-D3": -0.37, "ωB97M-V": -0.42}, {"member": "CF4", "note": "0.7 per nm²; no bond to the surface, reaching below the outermost atoms; its class is unchecked against measurements", "r²SCAN+rVV10": -0.33, "rev-vdW-DF2": -0.27, "RPBE-D3": -0.22, "HSE06-D3": -0.25, "ωB97M-V": -0.33}], "agreement": {"margin": 0.05, "all methods": {"on_each_member's_sign": {"agree": 3, "disagree": 0}, "on_each_pair's_order": {"agree": 2, "disagree": 0, "too_close_to_tell": 1}}, "rev-vdW-DF2 against r²SCAN+rVV10": {"on_each_member's_sign": {"agree": 3, "disagree": 0}, "on_each_pair's_order": {"agree": 3, "disagree": 0}, "mean_difference": 0.03, "mean_absolute_difference_as_percent_of_the_mean_size": 11.7, "mean_absolute_difference_in_changes_between_members_as_percent_of_their_mean_size": 33.3}, "RPBE-D3 against r²SCAN+rVV10": {"on_each_member's_sign": {"agree": 3, "disagree": 0}, "on_each_pair's_order": {"agree": 2, "disagree": 0, "too_close_to_tell": 1}, "mean_difference": 0.0433, "mean_absolute_difference_as_percent_of_the_mean_size": 22.3, "mean_absolute_difference_in_changes_between_members_as_percent_of_their_mean_size": 71.4}, "HSE06-D3 against r²SCAN+rVV10": {"on_each_member's_sign": {"agree": 3, "disagree": 0}, "on_each_pair's_order": {"agree": 2, "disagree": 0, "too_close_to_tell": 1}, "mean_difference": 0.0233, "mean_absolute_difference_as_percent_of_the_mean_size": 18.1, "mean_absolute_difference_in_changes_between_members_as_percent_of_their_mean_size": 61.9}, "ωB97M-V against r²SCAN+rVV10": {"on_each_member's_sign": {"agree": 3, "disagree": 0}, "on_each_pair's_order": {"agree": 3, "disagree": 0}, "mean_difference": -0.01, "mean_absolute_difference_as_percent_of_the_mean_size": 3.2, "mean_absolute_difference_in_changes_between_members_as_percent_of_their_mean_size": 9.5}}}]}